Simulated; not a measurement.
{"reaction": "MoCl5 + Si(OH)(NH2)3 → Mo(OSi(NH2)3)Cl4 + HCl", "site": "Si(OH)(NH2)3 stands for a silanol on nitride. The surface is silicon nitride.", "what": "Exchange. It breaks Mo–Cl and H–O, and makes Mo–O and H–Cl.", "about": "In area-selective deposition, unwanted growth often starts at a few sites or flaws of the surface that should stay bare. This is one first reaction at such a site, of a precursor, a fragment of one, an inhibitor, a co-reactant or a by-product. The second reactant is a small molecule that stands for one site of a surface, and its other groups only cap the bonds that would go on into the solid. It's free in the gas, so it lacks the solid's stiffness, crowding and neighbouring sites, and a cap that bends round and binds can set a value or a trend. Each molecule is taken as a monomer, though some dimerise, as many of Al's do. The entropies and rates are those of two free molecules, so they don't give a chance of sticking to a surface. The reaction was listed by rule, so the same pair may react faster in another way, and its molecules may never have been made. A complex may be held by a cap, and needn't be the lowest. Formulas show which atoms were joined at the start, and no multiple bonds.", "method": {"program": "PySCF 2.15.1, in Gaussian basis sets with density fitting. Elements beyond Kr have scalar-relativistic core potentials, and lighter ones no relativity.", "search": "The learned potential OrbMol-v2 searched each molecule's shapes, conformers and spins. It sought the path from random guesses with the bonds half made, and by drawing the free molecules together, and followed each saddle down on both sides. Isomers of one complex are taken to interconvert freely.", "structures": "The lowest few forms of each molecule and the lowest path's saddles were relaxed in ωB97X-D3(BJ), in def2-TZVP with def2-SVP on C and H. So were that path's intermediates, and the reactants' complex and the deepest one where the potential binds them by over 34 kJ/mol, in one whole spin. That functional also gave the harmonic vibrations (by finite differences), the dipoles, the Mayer bond orders and the Hirshfeld charges, whose free atoms are spherical, spin-restricted Hartree–Fock ones.", "energies": "Single points on those structures in def2-TZVPD, with no counterpoise correction. ωB97M-V is the main method, and each molecule has the spin that is lowest in it. Open shells are unrestricted, and so is a singlet saddle, pair's complex or molecule with a partly filled d shell, where ωB97X-D3(BJ) finds that lower. Those states were tested for stability only in that functional, from which the others start. The d⁰ molecules of Cr, Ru and Os were tested too, unless a doubt says otherwise, but are taken as open shells only where all four functionals prefer that by 8 kJ/mol or more, since exact exchange favours it. Other singlet molecules are restricted and untested. r²SCAN has no exact exchange, and usually puts barriers too low. Spin–orbit coupling is left out, but for the levels of free O, OH and halogen atoms, which are from separate first-order PBE0 runs in our DFT code.", "thermal_terms": "Ideal gases at 1 bar, of rigid rotors with unscaled harmonic vibrations, each in one conformer. The entropy of modes under about 100 cm⁻¹ is damped by Grimme's formula. All the methods share these terms.", "rates": "Transition-state theory from the free reactants over each saddle, with Eckart's tunnelling. That is in series with their meeting, as hard spheres 5 Å across, and with the products' parting, by detailed balance with such a meeting (or for a single product, with its falling apart at kT/h). They're forward rates, in the limit of high pressure, with any complex in a steady state. An error of 10 kJ/mol changes one eightfold at 300 °C. The shared entropies' error can be tenfold too, and isn't in the spread.", "starts": "The second search also started from saddles that further searches had found on the potential, mostly by starting from the same molecule's at other sites."}, "known_errors": ["Against measurements on small molecules, ωB97M-V missed three of our five marks. Its reaction enthalpies are off by 7 kJ/mol on average (8%) in 27 cases with no transition metal, which passed, and by 20 (24%) in 14 with one, which missed. Its 16 rates of abstraction are off threefold on average, which passed. Its 12 other rates are off twentyfold, and their changes between like cases by 106%, which missed. The worst are its only two of transition metals: Ti(NMe2)4 with NH3 is ten million times too slow, for no known reason, and Fe(CO)4 with H2, which changes spin, 20,000 times too fast. Its 20 activation energies are off by 7 kJ/mol (42%), which missed. In that order CCSD(T), which lacks that Ti case, is off by 6%, 16%, elevenfold, eightfold and 21%. Four more cases have no calculated rate. Nearly all the rates are of silanes and germanes, and none is of Mo, W, Ru, Rh or Ir, nor of an exchange between centres, a silylation, an addition to an oxo or a transfer of O.", "In 47 random cases with a rate, most of them small, a separate search from other random starts gave one over ten times higher in 1 (2%), by 300,000 times, and over ten times lower in 2.", "DFT refines only the potential's lowest saddle for a stage, unless that fails. ", "No site's model was checked against a measurement on a surface. So a small difference between two sites may be chance."], "molecules": {"MoCl5": {"spin": "doublet", "reacting_bonds": ["Mo–Cl 2.28 Å, order 1.13"], "charges_e": ["Mo +0.65"], "dipole_D": 1.23, "symmetry_number": 2}, "Si(OH)(NH2)3": {"spin": "singlet", "reacting_bonds": ["H–O 0.96 Å, order 0.94"], "dipole_D": 1.44, "symmetry_number": 1}, "Mo(OSi(NH2)3)Cl4": {"search": "This form is from a further search, which drew its ligands' loose donor atoms to the metal. It's 31 kJ/mol under the first search's in ωB97M-V, from which the path was sought.", "spin": "doublet", "reacting_bonds": ["Mo–O 1.83 Å, order 1.10"], "charges_e": ["Mo +0.71"], "dipole_D": 7.65, "symmetry_number": 1}, "HCl": {"spin": "singlet", "reacting_bonds": ["H–Cl 1.28 Å, order 0.99"], "dipole_D": 1.26, "symmetry_number": 1}}, "reaction_enthalpy_at_298_K_kJ_mol": {"ωB97M-V": -100.2, "PW6B95-D3(BJ)": -88.5, "PBE0-D3(BJ)": -86.9, "r²SCAN-D4": -90.1, "range": "13.3 kJ/mol, 15% of their mean size", "signs": "agree"}, "of_which_zero_point_kJ_mol": -4.8, "reaction_entropy_at_298_K_J_mol_K": -55.2, "ωB97M-V_reaction_free_energy_at_1_bar_kJ_mol": {"100 °C": -79.2, "200 °C": -73.1, "300 °C": -67.0, "400 °C": -60.8}, "paths": [{"whole_spin": "doublet", "tries": 226, "path": "The lowest that one search found. A lower one may exist.", "another_search": "Those tries were in two searches, and the other's path is 1.0 powers of ten slower at 300 °C in ωB97M-V.", "stages": [{"saddle_between": "the reactants' complex and the products' complex, by descents on the potential, whose saddle is like this one", "imaginary_mode_cm-1": "517i", "enthalpy_over_the_free_reactants_at_298_K_kJ_mol": {"ωB97M-V": -39.7, "PW6B95-D3(BJ)": -34.7, "PBE0-D3(BJ)": -35.9, "r²SCAN-D4": -40.4, "range": "5.7 kJ/mol, 15% of their mean size", "signs": "agree"}, "of_which_zero_point_kJ_mol": -3.5, "entropy_at_298_K_J_mol_K": -211.8, "parting": ["Mo–Cl 2.71 Å, order 0.56", "H–O 1.36 Å, order 0.21"], "forming": ["Mo–O 2.05 Å, order 0.65", "H–Cl 1.40 Å, order 0.71"], "other_bonds_between_the_two": ["Mo–N 2.23 Å, order 0.61"], "charge_on_the_first_reactants_atoms_e": -0.22, "spin_on_them": 1.0, "structure_Å": "Mo 0.00 0.00 0.00; Cl 2.64 -0.01 0.60; Cl 0.79 -1.87 -1.00; Cl -0.49 -0.93 2.05; Cl 0.42 1.45 -1.76; Cl -1.96 -0.84 -0.98; N -1.64 1.44 0.46; H -2.33 0.94 1.02; H -2.08 1.72 -0.41; Si -0.59 2.60 1.31; N -0.91 2.86 2.94; H -1.52 3.58 3.29; H -0.65 2.18 3.64; N -0.62 4.06 0.47; H -0.25 4.90 0.89; H -0.50 4.06 -0.54; O 0.66 1.57 1.15; H 1.93 1.09 1.11"}], "lowest_complexes_found": [{"what": "the products' complex", "enthalpy_over_the_free_reactants_at_298_K_kJ_mol": {"ωB97M-V": -122.9, "PW6B95-D3(BJ)": -110.5, "PBE0-D3(BJ)": -113.7, "r²SCAN-D4": -115.1, "range": "12.4 kJ/mol, 11% of their mean size", "signs": "agree"}, "entropy_at_298_K_J_mol_K": -187.6, "parting": ["Mo–Cl 4.64 Å, order 0.00", "H–O 2.97 Å, order 0.00"], "forming": ["Mo–O 1.82 Å, order 1.14", "H–Cl 1.30 Å, order 0.92"], "other_bonds_between_the_two": ["Mo–N 2.29 Å, order 0.48"], "charge_on_the_first_reactants_atoms_e": -0.22, "spin_on_them": 1.01}, {"what": "the reactants' complex", "enthalpy_over_the_free_reactants_at_298_K_kJ_mol": {"ωB97M-V": -78.8, "PW6B95-D3(BJ)": -79.0, "PBE0-D3(BJ)": -76.0, "r²SCAN-D4": -76.5, "range": "3.0 kJ/mol, 4% of their mean size", "signs": "agree"}, "entropy_at_298_K_J_mol_K": -171.3, "parting": ["Mo–Cl 2.30 Å, order 1.06", "H–O 0.97 Å, order 0.90"], "forming": ["Mo–O 2.20 Å, order 0.33", "H–Cl 2.49 Å, order 0.00"], "charge_on_the_first_reactants_atoms_e": -0.16, "spin_on_them": 1.0}]}], "rates": {"°C": [100, 200, 300, 400], "log10_rate_constant_cm3_per_molecule_and_s": {"ωB97M-V": [-12.0, -13.1, -13.7, -14.2], "PW6B95-D3(BJ)": [-12.7, -13.6, -14.2, -14.6], "PBE0-D3(BJ)": [-12.5, -13.5, -14.1, -14.5], "r²SCAN-D4": [-11.9, -13.0, -13.7, -14.1], "range": [0.8, 0.6, 0.5, 0.5]}, "ωB97M-V_log10_chance_per_collision": [-2.4, -3.5, -4.3, -4.7], "ωB97M-V_limited_at_300_°C_by": "a saddle", "ωB97M-V_tunnelling_factor_at_the_highest_saddle": [1.0, 1.0, 1.0, 1.0]}, "doubts": ["Some of these results are doubtful; see the notes after them."], "notes_on_the_results": {"doubts": ["In the product the new group has bent back and binds the metal again (Mo–N 2.29 Å, order 0.47), which lowers its enthalpy and entropy. A surface may not allow that, unless it's by a neighbouring group of the site itself.", "The highest saddle is also held by another of the model's groups (Mo–N 2.23 Å, order 0.61). Unless that is a neighbouring group of the site itself, a surface may not offer it, so the saddle may lie too low.", "Its highest saddle lies below the free reactants in electronic energy, where transition-state theory overstates the rate. No barrier was sought on the way into the complex before it."]}, "run_times": ["search over shapes, conformers and spins, with the learned potential OrbMol-v2, 4 runs (2 to 16 atoms): 10 to 89 s each on 4 vCPUs (AMD EPYC, Intel Xeon).", "ωB97X-D3(BJ) relaxations and vibrations, and single points in four functionals, in PySCF, 3 runs (6 to 16 atoms): 1,621 to 7,676 s each on 16 vCPUs (AMD EPYC).", "ωB97X-D3(BJ) relaxations and vibrations, and single points in four functionals, in PySCF (12 atoms): 212 s on 8 vCPUs (AMD EPYC).", "ωB97X-D3(BJ) relaxations and vibrations, and single points in four functionals, in PySCF (2 atoms): 8 s on 4 vCPUs (AMD EPYC).", "search for a reaction's path, with the learned potential OrbMol-v2, 2 runs (18 atoms): 428 to 519 s each on 16 vCPUs (AMD EPYC, Intel Xeon).", "ωB97X-D3(BJ) saddle search and vibrations, and single points in four functionals, in PySCF, 2 runs (18 atoms): 4,508 to 4,691 s each on 16 vCPUs (AMD EPYC).", "ωB97X-D3(BJ) relaxation of a complex, its vibrations, and single points in four functionals, in PySCF, 4 runs (18 atoms): 5,040 to 11,000 s each on 16 vCPUs (AMD EPYC, Intel Xeon).", "search for forms with a further donor on the metal, with the learned potential OrbMol-v2 (16 atoms): 35 s on 8 vCPUs (Intel Xeon)."]}